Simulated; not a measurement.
{"material": "R-3 In₆WO₁₂(11-20) on R-3m NaRhO₂(0001)", "family": "junctions of semiconductors and insulators", "design": {"substrate": "NaRhO2", "film": "In6WO12", "fit": 1}, "method": "One abrupt interface between two stoichiometric slabs in vacuum, at 0 K, with the film strained to the substrate. Indices are on the axes of each space group's standard setting. Each crystal was relaxed beforehand in r²SCAN+rVV10 in VASP. The learned potential PET-MAD ranked its faces and endings, and with D3 chose the arrangement, and but for magnetic metals and some other magnets set the film's thinning and inner displacements and each slab's far face, which DFT holds as they are. r²SCAN+rVV10 in our DFT code (PAW, 480 eV, dipole correction) relaxed up to 6 Å on each side of the interface, and the same atoms of each slab alone, for up to three pairs of endings. The values are those of the pair with the highest work of separation less the cost of its two cuts, which is the potential's less what the bare slabs gain in DFT. Band edges are those of the unstrained bulk crystals in HSE06, plus any spin–orbit shift from r²SCAN in VASP, lined up by the atoms' potentials in each slab's middle, and followed to the interface along any field there.", "check_against_measurements": {"summary": "The valence offsets were compared with published measurements on 103 pairs, whatever face was measured, and the conduction offsets on 40, many of them derived from measured gaps. They were 0.91 and 0.93 eV off (root mean square). Half of the valence offsets were within 0.38 eV, but 19 missed by over 1 eV, and the worst by 3.9 eV. Sorted afterwards, those with a face that is said to be made neutral by a partly filled plane, or with a warning of a field, did no better than predicting no change, and those with a gap of over 6 eV were about 1.2 eV off. The work and the dipole are unchecked. About a fifth of the library was added after this comparison: most of its magnets, ordered alloys and semimetals, every crystal of over 24 atoms, and those with Pr, Nd or a noble gas.", "properties": {"valence offset": {"bar": "missed, with a mean error in a change of 0.92 eV, against a bar of 0.35 and 1.76 for predicting no change", "least_change_taken_as_resolved": "0.95 eV"}, "conduction offset": {"bar": "missed, with a mean error in a change of 0.70 eV, against a bar of 0.35 and 1.42 for predicting no change", "least_change_taken_as_resolved": "0.95 eV"}}}, "known_limit": "Our DFT code often warns that a k-mesh, which is shifted off Γ, lacks the crystal's symmetry. For 107 bulk crystals with that warning, the HSE06 gaps were within 0.1 eV of VASP's. Its effect on the slabs is untested.", "warnings": ["Nothing tests how far the two crystals would react in time, or whether this interface could be grown. Other faces, endings or oxygen contents can give very different values."], "caution": "Some of these results are doubtful; see the notes after them.", "substrate": {"formula": "NaRhO2", "space_group": "R-3m", "lattice_lengths_A": [3.111, 3.111, 15.156], "face": "(0001)", "cells_in_the_ending": 2, "outer_planes_before_relaxing": "Na, O₂ at 1.5 Å, Rh₂ at 2.5 Å", "on_the_relaxed_bare_face": "each element's outermost atom lies at a depth of 0.0 Å for Na, 1.3 Å for O and 2.3 Å for Rh", "hse06_gap_eV": 3.25, "r2scan_rvv10_gap_without_spin_orbit_coupling_eV": 1.73, "spin_orbit_coupling_included": true, "bare_ionisation_energy_eV": 3.04, "bare_electron_affinity_eV": -0.2}, "film": {"formula": "In6WO12", "space_group": "R-3", "lattice_lengths_A": [9.497, 9.497, 8.948], "face": "(11-20)", "cells_in_the_ending": 1, "outer_planes_before_relaxing": "InO, InO at 0.7 Å, InO₃ at 1.3 Å, O at 1.6 Å", "on_the_relaxed_bare_face": "each element's outermost atom lies at a depth of 0.0 Å for O, 0.3 Å for In and 1.7 Å for W", "note": "The lattice lengths are the unstrained crystal's, and the bare levels the strained film's.", "hse06_gap_eV": 3.72, "r2scan_rvv10_gap_without_spin_orbit_coupling_eV": 2.7, "spin_orbit_coupling_included": true, "bare_ionisation_energy_eV": 6.91, "bare_electron_affinity_eV": 3.19}, "fit": "1 cell of In₆WO₁₂(11-20) on 6 of NaRhO₂(0001), with [1-10-1] along [1-210], in 50.3 Å² and 172 atoms; the film is strained by +4.3% and −1.7% in the plane and −0.9% along its normal", "values": {"valence_offset_eV": -2.17, "conduction_offset_eV": -1.7, "work_of_separation_J_per_m2": 1.43, "shortest_distance_across_A": 2.17, "interface_dipole_eV": 1.69, "alignment": "staggered (type II), with the lower conduction edge in In₆WO₁₂ and the higher valence edge in NaRhO₂"}, "standard_errors": {}, "definitions": {"valence_offset_eV": "The film's valence edge less the substrate's.", "conduction_offset_eV": "The film's conduction edge less the substrate's.", "work_of_separation_J_per_m2": "The energy to part the interface into two relaxed slabs, with the film still strained.", "shortest_distance_across_A": "The shortest distance between an atom of the substrate and one of the film.", "interface_dipole_eV": "How far joining raises the film's levels against the substrate's, from where a common vacuum level puts them."}, "search": ["the learned potential PET-MAD, with D3's dispersion, relaxed 32 placings, and has a work of separation of 1.66 J/m² for this one", "NaRhO₂(0001) is made neutral by a partly filled outer plane, and ends, before relaxing and in 2 cells of its face, in Na, O₂ at 1.5 Å, Rh₂ at 2.5 Å", "In₆WO₁₂ ends, before relaxing and in one cell of its face, in InO, InO at 0.7 Å, InO₃ at 1.3 Å, O at 1.6 Å"], "other_endings": [], "bonding": "shortest distance across 2.17 Å (In–O, the film's atom first); contacts within 1.17 times their covalent radii and 0.7 Å of both atoms' shortest: In–O 2.0 per nm² at 2.17 Å, O–Na 15.9 per nm² at 2.25–2.53 Å, In–Na 4.0 per nm² at 2.79–3.13 Å", "structure": {"cell_A": [[-6.222, 0.0, 0.0], [-1.555, -8.082, 0.0], [0.0, 0.0, 51.84]], "symbols": "Na O O Rh Rh O O Na Na O O Rh Rh O O Na Na O O Rh Rh O O Na Na O O Rh Rh O O Na Na O O Rh Rh O O Na Na O O Rh Rh O O Na Na O O Rh Rh O O Na Na O O Rh Rh O O Na Na O O Rh Rh O O Na Na O O Rh Rh O O Na Na O O Rh Rh O O Na Na O O Rh Rh O O Na In O O In O O In O O W O O In O O In O O In In O O In O O In O O W O O In O O In O O In In O O In O O In O O W O O In O O In O O In In O O In O O In O O W O O In O O In O O In", "substrate_atoms": 96, "positions_from_the_learned_potential_A": [[-1.58, -4.51, 6.52], [-3.1, -5.38, 7.86], [-6.23, -5.4, 7.81], [-6.21, -3.59, 8.83], [-1.56, -6.29, 8.88], [-1.54, -4.48, 9.9], [-4.68, -4.5, 9.89], [-6.22, -5.39, 11.38], [-3.11, -5.39, 11.37], [-1.56, -6.29, 12.86], [-6.22, -3.59, 12.86], [-4.67, -4.49, 13.89], [-1.56, -4.49, 13.89], [-6.22, -5.39, 14.92], [-4.67, -2.69, 14.92], [-6.22, -3.59, 16.42], [-1.56, -6.29, 16.42], [-1.56, -4.49, 17.91], [-4.67, -4.49, 17.91], [-3.11, -5.39, 18.94], [-6.22, -5.39, 18.94], [-6.22, -3.59, 19.97], [-1.56, -6.29, 19.97], [-4.67, -4.52, 21.47], [-1.55, -4.5, 21.48], [-6.24, -5.38, 22.97], [-3.1, -5.38, 22.98], [-1.57, -6.3, 24.01], [-6.21, -3.6, 24.03], [-4.65, -4.54, 25.06], [-1.65, -4.52, 25.21], [-5.96, -5.89, 26.62], [-6.25, -7.2, 6.52], [-7.77, -8.08, 7.86], [-3.12, -0.01, 7.81], [-4.66, -6.28, 8.83], [-4.67, -0.9, 8.88], [-6.21, -7.18, 9.9], [-3.13, -7.19, 9.89], [-3.11, -0.0, 11.38], [-7.77, -8.08, 11.37], [-4.67, -0.9, 12.86], [-4.67, -6.29, 12.86], [-3.11, -7.18, 13.89], [-6.22, -7.18, 13.89], [-3.11, -0.0, 14.92], [-3.11, -5.39, 14.92], [-4.67, -6.29, 16.42], [-4.67, -0.9, 16.42], [-6.22, -7.18, 17.91], [-3.11, -7.18, 17.91], [-6.22, -0.0, 18.94], [-3.11, -0.0, 18.94], [-4.67, -6.29, 19.97], [-4.67, -0.9, 19.97], [-3.11, -7.16, 21.45], [-6.22, -7.16, 21.45], [-4.65, -8.06, 22.86], [-1.55, -8.02, 22.88], [-4.66, -0.89, 23.85], [-4.66, -6.3, 23.97], [-3.13, -7.19, 24.94], [-6.21, -7.25, 24.91], [-4.76, -0.86, 26.51], [-3.14, -1.81, 6.52], [-4.66, -2.69, 7.86], [-1.57, -2.7, 7.81], [-1.55, -0.89, 8.83], [-3.12, -3.59, 8.88], [-3.1, -1.79, 9.9], [-6.24, -1.8, 9.89], [-1.55, -2.7, 11.38], [-4.66, -2.69, 11.37], [-3.11, -3.59, 12.86], [-1.56, -0.9, 12.86], [-6.22, -1.8, 13.89], [-3.11, -1.8, 13.89], [-1.56, -2.69, 14.92], [-0.0, -0.0, 14.92], [-1.56, -0.9, 16.42], [-3.11, -3.59, 16.42], [-3.11, -1.8, 17.91], [-6.22, -1.8, 17.91], [-4.67, -2.69, 18.94], [-1.56, -2.69, 18.94], [-1.56, -0.9, 19.97], [-3.11, -3.59, 19.97], [-6.23, -1.8, 21.46], [-3.1, -1.81, 21.46], [-1.55, -2.73, 22.96], [-4.69, -2.78, 22.93], [-3.14, -3.6, 24.01], [-1.55, -0.86, 23.92], [-6.18, -1.75, 24.91], [-3.12, -1.73, 24.87], [-1.5, -2.4, 26.27], [-4.9, -6.77, 45.04], [-2.49, -0.68, 45.32], [-5.95, -4.95, 44.92], [-0.61, -0.26, 44.51], [-3.0, -6.27, 44.6], [-5.81, -2.2, 44.5], [-3.72, -2.03, 44.18], [-6.38, -7.84, 44.21], [-1.95, -3.35, 44.12], [-6.52, -3.83, 43.58], [-4.51, -3.86, 42.94], [-2.18, -7.75, 42.46], [-3.07, -5.57, 42.61], [-7.06, -5.3, 42.49], [-3.49, -1.29, 42.26], [-6.38, -7.5, 42.01], [-6.69, -2.77, 41.85], [-4.53, -6.8, 41.52], [-1.66, -0.84, 41.17], [-4.4, -2.75, 40.99], [-3.06, -4.69, 40.7], [-5.33, -0.78, 40.32], [-1.2, -4.1, 40.07], [-2.49, -2.16, 39.85], [-6.72, -6.25, 39.67], [-4.47, -5.99, 39.58], [-5.4, -3.84, 39.55], [-2.87, -7.62, 39.37], [-7.28, -7.84, 38.73], [-5.48, -8.05, 38.08], [-1.39, -3.75, 37.9], [-2.33, -1.6, 37.88], [-6.3, -1.34, 37.79], [-4.3, -5.43, 37.6], [-5.59, -3.48, 37.38], [-1.46, -6.81, 37.14], [-3.73, -2.87, 36.76], [-2.48, -4.83, 36.53], [-5.09, -6.79, 36.21], [-2.28, -0.67, 35.99], [-6.11, -4.82, 35.61], [-0.42, -0.06, 35.36], [-3.27, -6.2, 35.15], [-5.94, -2.21, 34.97], [-3.69, -1.95, 34.87], [-6.18, -7.88, 34.85], [-2.09, -3.58, 34.67], [-6.51, -3.79, 34.02], [-4.71, -4.01, 33.37], [-2.17, -7.79, 33.19], [-3.1, -5.64, 33.17], [-7.07, -5.38, 33.08], [-3.53, -1.39, 32.9], [-6.37, -7.53, 32.68], [-0.64, -2.77, 32.4], [-4.52, -6.94, 32.0], [-1.66, -0.84, 31.86], [-4.41, -2.73, 31.61], [-3.05, -4.79, 31.25], [-5.47, -0.78, 30.82], [-1.24, -4.09, 30.61], [-2.53, -2.26, 30.51], [-6.77, -6.28, 30.26], [-4.43, -5.99, 30.12], [-5.41, -3.89, 30.27], [-3.03, -7.74, 29.85], [-7.3, -7.73, 29.24], [-4.07, -0.02, 28.54], [-1.15, -3.95, 28.29], [-2.35, -1.34, 28.7], [-6.46, -1.35, 28.19], [-4.43, -5.3, 28.13], [-5.37, -3.28, 28.27], [-1.63, -6.72, 27.8], [-3.52, -2.67, 27.51], [-2.66, -4.88, 27.15]], "relaxed_positions_A": [[-1.58, -4.51, 6.52], [-3.1, -5.38, 7.86], [-6.23, -5.4, 7.81], [-6.21, -3.59, 8.83], [-1.56, -6.29, 8.88], [-1.54, -4.48, 9.9], [-4.68, -4.5, 9.89], [-6.22, -5.39, 11.38], [-3.11, -5.39, 11.37], [-1.56, -6.29, 12.86], [-6.22, -3.59, 12.86], [-4.67, -4.49, 13.89], [-1.56, -4.49, 13.89], [-6.22, -5.39, 14.92], [-4.67, -2.69, 14.92], [-6.22, -3.59, 16.42], [-1.56, -6.29, 16.42], [-1.56, -4.49, 17.91], [-4.67, -4.49, 17.91], [-3.11, -5.39, 18.94], [-6.22, -5.39, 18.94], [-6.22, -3.59, 19.97], [-1.56, -6.29, 19.97], [-4.66, -4.52, 21.48], [-1.54, -4.5, 21.5], [-6.2, -5.37, 23.04], [-3.08, -5.38, 23.03], [-1.54, -6.31, 24.04], [-6.17, -3.6, 24.07], [-4.56, -4.55, 25.15], [-1.63, -4.53, 25.24], [-6.06, -5.86, 26.63], [-6.25, -7.2, 6.52], [-7.77, -8.08, 7.86], [-3.12, -0.01, 7.81], [-4.66, -6.28, 8.83], [-4.67, -0.9, 8.88], [-6.21, -7.18, 9.9], [-3.13, -7.19, 9.89], [-3.11, -0.0, 11.38], [-7.77, -8.08, 11.37], [-4.67, -0.9, 12.86], [-4.67, -6.29, 12.86], [-3.11, -7.18, 13.89], [-6.22, -7.18, 13.89], [-3.11, 0.0, 14.92], [-3.11, -5.39, 14.92], [-4.67, -6.29, 16.42], [-4.67, -0.9, 16.42], [-6.22, -7.18, 17.91], [-3.11, -7.18, 17.91], [-6.22, 0.0, 18.94], [-3.11, 0.0, 18.94], [-4.67, -6.29, 19.97], [-4.67, -0.9, 19.97], [-3.09, -7.16, 21.46], [-6.2, -7.16, 21.47], [-4.62, -8.05, 22.92], [-1.53, -8.02, 22.93], [-4.63, -0.89, 23.9], [-4.62, -6.3, 24.03], [-3.09, -7.18, 25.0], [-6.18, -7.26, 24.96], [-4.75, -0.87, 26.51], [-3.14, -1.81, 6.52], [-4.66, -2.69, 7.86], [-1.57, -2.7, 7.81], [-1.55, -0.89, 8.83], [-3.12, -3.59, 8.88], [-3.1, -1.79, 9.9], [-6.24, -1.8, 9.89], [-1.55, -2.7, 11.38], [-4.66, -2.69, 11.37], [-3.11, -3.59, 12.86], [-1.56, -0.9, 12.86], [-6.22, -1.8, 13.89], [-3.11, -1.8, 13.89], [-1.56, -2.69, 14.92], [0.0, 0.0, 14.92], [-1.56, -0.9, 16.42], [-3.11, -3.59, 16.42], [-3.11, -1.8, 17.91], [-6.22, -1.8, 17.91], [-4.67, -2.69, 18.94], [-1.56, -2.69, 18.94], [-1.56, -0.9, 19.97], [-3.11, -3.59, 19.97], [-6.21, -1.8, 21.47], [-3.09, -1.81, 21.47], [-1.5, -2.74, 23.0], [-4.66, -2.77, 22.98], [-3.09, -3.59, 24.04], [-1.52, -0.87, 23.96], [-6.15, -1.75, 24.96], [-3.09, -1.73, 24.92], [-1.49, -2.41, 26.29], [-4.95, -6.76, 45.03], [-2.54, -0.67, 45.31], [-5.99, -4.94, 44.91], [-0.65, -0.25, 44.5], [-3.04, -6.26, 44.59], [-5.86, -2.19, 44.5], [-3.76, -2.02, 44.18], [-6.43, -7.83, 44.21], [-1.99, -3.34, 44.11], [-6.57, -3.82, 43.57], [-4.56, -3.85, 42.94], [-2.23, -7.74, 42.45], [-3.12, -5.55, 42.61], [-7.1, -5.29, 42.48], [-3.53, -1.28, 42.25], [-6.43, -7.49, 42.0], [-6.74, -2.76, 41.85], [-4.58, -6.79, 41.51], [-1.7, -0.83, 41.17], [-4.44, -2.73, 40.98], [-3.1, -4.68, 40.69], [-5.38, -0.77, 40.31], [-1.25, -4.09, 40.06], [-2.53, -2.14, 39.84], [-6.76, -6.24, 39.66], [-4.51, -5.98, 39.57], [-5.45, -3.82, 39.55], [-2.91, -7.61, 39.37], [-7.33, -7.82, 38.72], [-5.53, -8.04, 38.07], [-1.44, -3.74, 37.89], [-2.37, -1.58, 37.87], [-6.34, -1.33, 37.78], [-4.35, -5.42, 37.59], [-5.64, -3.47, 37.38], [-1.51, -6.8, 37.13], [-3.78, -2.86, 36.76], [-2.53, -4.82, 36.53], [-5.14, -6.78, 36.21], [-2.33, -0.66, 35.98], [-6.15, -4.81, 35.61], [-0.47, -0.05, 35.35], [-3.31, -6.19, 35.14], [-5.99, -2.2, 34.96], [-3.74, -1.94, 34.86], [-6.23, -7.86, 34.84], [-2.13, -3.57, 34.66], [-6.55, -3.78, 34.02], [-4.75, -3.99, 33.37], [-2.21, -7.78, 33.19], [-3.15, -5.62, 33.17], [-7.12, -5.37, 33.08], [-3.57, -1.38, 32.89], [-6.42, -7.51, 32.67], [-0.71, -2.77, 32.43], [-4.56, -6.91, 32.03], [-1.68, -0.84, 31.84], [-4.46, -2.7, 31.58], [-3.1, -4.78, 31.24], [-5.54, -0.77, 30.89], [-1.32, -4.11, 30.52], [-2.57, -2.26, 30.5], [-6.82, -6.29, 30.29], [-4.5, -5.98, 30.13], [-5.49, -3.87, 30.27], [-3.1, -7.75, 29.87], [-7.38, -7.73, 29.23], [-4.15, -0.04, 28.57], [-1.22, -3.98, 28.26], [-2.42, -1.34, 28.69], [-6.51, -1.35, 28.25], [-4.49, -5.31, 28.15], [-5.44, -3.31, 28.25], [-1.71, -6.69, 27.85], [-3.58, -2.68, 27.55], [-2.81, -4.88, 27.03]], "largest_force_eV_per_A": 0.052}, "notes_on_the_results": {"warnings": ["Alone, the slab of NaRhO₂ has states deep in its gap, as a face that isn't fully reconstructed does. Its bare levels, the dipole and the work may therefore be far from a real surface's, and so may the line-up where the crystals hardly bond.", "The joined cell has rearranged, moving an atom of Na in NaRhO₂ by 1.9 Å, and another search could end elsewhere."]}, "run_times": ["structure search with the learned potential PET-MAD and D3 (172 atoms): 431 s on 16 vCPUs (Intel Xeon).", "r²SCAN+rVV10 potentials and edges of a bulk crystal in our DFT code, 2 runs (4 to 19 atoms): 4 to 9 s each on 16 vCPUs (AMD EPYC, Intel Xeon).", "HSE06 band edges of a bulk crystal in our DFT code (4 atoms): 7 s on 16 vCPUs (AMD EPYC).", "HSE06 band edges of a bulk crystal in our DFT code (19 atoms): 12 s on 60 vCPUs (AMD EPYC).", "r²SCAN+rVV10 relaxation of a slab in our DFT code, 2 runs (96 to 172 atoms): 521 to 1,923 s each on 16 vCPUs (AMD EPYC, Intel Xeon).", "r²SCAN+rVV10 single point of a slab in our DFT code, 2 runs (96 to 172 atoms): 436 to 2,394 s each on 16 vCPUs (Intel Xeon).", "r²SCAN+rVV10 relaxation of a slab in our DFT code (76 atoms): 122 s on 16 vCPUs (Intel Xeon).", "r²SCAN+rVV10 single point of a slab in our DFT code (76 atoms): 40 s on 16 vCPUs (AMD EPYC)."]}